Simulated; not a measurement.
{"reaction": "SiHClF2 + HF → SiHF3 + HCl", "what": "Protolysis in the gas: the F of HF takes the place of Cl on Si, and that leaves with its H.", "about": "One reaction of two uncharged molecules in the gas. The first is a precursor for atomic layer or chemical vapour deposition, a fragment of one or the product of its earlier exchanges, and the other a co-reactant, etchant, by-product or radical that it may meet. Such reactions run where doses overlap, and are only analogues of those on a surface. The reaction was listed by rule, so the same pair may react faster in another way, and its molecules may never have been made. Each is taken as a monomer, though some, such as BH3 and many of Al's, dimerise. Formulas show which atoms are joined, and no multiple bonds.", "method": {"program": "PySCF 2.15.1, in Gaussian basis sets with density fitting. Elements beyond Kr have scalar-relativistic core potentials, and lighter ones no relativity.", "search": "The learned potential OrbMol-v2 searched each molecule's shapes, conformers and spins. It sought the path from random guesses with the bonds half made, and by drawing the free molecules together, and followed each saddle down on both sides. Isomers of one complex are taken to interconvert freely.", "structures": "The lowest few forms of each molecule and the lowest path's saddles were relaxed in ωB97X-D3(BJ), in def2-TZVP with def2-SVP on C and H. So were that path's intermediates, and the reactants' complex and the deepest one where the potential binds them by over 34 kJ/mol, in one whole spin. That functional also gave the harmonic vibrations (by finite differences), the dipoles, the Mayer bond orders and the Hirshfeld charges, whose free atoms are spherical, spin-restricted Hartree–Fock ones.", "energies": "Single points on those structures in def2-TZVPD, with no counterpoise correction. ωB97M-V is the main method, and each molecule has the spin that is lowest in it. Open shells are unrestricted, and so is a singlet saddle, pair's complex or molecule with a partly filled d shell, where ωB97X-D3(BJ) finds that lower. Those states were tested for stability only in that functional, from which the others start. The d⁰ molecules of Cr, Ru and Os were tested too, unless a doubt says otherwise, but are taken as open shells only where all four functionals prefer that by 8 kJ/mol or more, since exact exchange favours it. Other singlet molecules are restricted and untested. r²SCAN has no exact exchange, and usually puts barriers too low. Spin–orbit coupling is left out, but for the levels of free O, OH and halogen atoms, which are from separate first-order PBE0 runs in our DFT code.", "CCSD(T)": "On restricted Hartree–Fock orbitals with a frozen core, in def2-TZVPP, plus MP2's change on going to def2-QZVPP. It isn't extrapolated to a complete basis. Transition metals' outer s and p shells, and the d shells of Ga to Br and In to I, are correlated in these valence bases with no counterpoise correction, which overbinds their saddles and complexes (by up to 26 kJ/mol, or 39%, in a few tests in MP2).", "thermal_terms": "Ideal gases at 1 bar, of rigid rotors with unscaled harmonic vibrations, each in one conformer. The entropy of modes under about 100 cm⁻¹ is damped by Grimme's formula. All the methods share these terms.", "rates": "Transition-state theory from the free reactants over each saddle, with Eckart's tunnelling. That is in series with their meeting, as hard spheres 5 Å across, and with the products' parting, by detailed balance with such a meeting (or for a single product, with its falling apart at kT/h). They're forward rates, in the limit of high pressure, with any complex in a steady state. An error of 10 kJ/mol changes one eightfold at 300 °C. The shared entropies' error can be tenfold too, and isn't in the spread."}, "known_errors": ["Against measurements on small molecules, ωB97M-V missed three of our five marks. Its reaction enthalpies are off by 7 kJ/mol on average (8%) in 27 cases with no transition metal, which passed, and by 20 (24%) in 14 with one, which missed. Its 16 rates of abstraction are off threefold on average, which passed. Its 12 other rates are off twentyfold, and their changes between like cases by 106%, which missed. The worst are its only two of transition metals: Ti(NMe2)4 with NH3 is ten million times too slow, for no known reason, and Fe(CO)4 with H2, which changes spin, 20,000 times too fast. Its 20 activation energies are off by 7 kJ/mol (42%), which missed. In that order CCSD(T), which lacks that Ti case, is off by 6%, 16%, elevenfold, eightfold and 21%. Four more cases have no calculated rate. Nearly all the rates are of silanes and germanes, and none is of Mo, W, Ru, Rh or Ir, nor of an exchange between centres, a silylation, an addition to an oxo or a transfer of O.", "In 47 random cases with a rate, most of them small, a separate search from other random starts gave one over ten times higher in 1 (2%), by 300,000 times, and over ten times lower in 2.", "DFT refines only the potential's lowest saddle for a stage, unless that fails. "], "molecules": {"SiHClF2": {"spin": "singlet", "reacting_bonds": ["Si–Cl 2.02 Å, order 1.23"], "charges_e": ["Si +0.52"], "dipole_D": 1.21, "symmetry_number": 1}, "HF": {"spin": "singlet", "reacting_bonds": ["H–F 0.93 Å, order 0.97"], "dipole_D": 1.9, "symmetry_number": 1}, "SiHF3": {"spin": "singlet", "reacting_bonds": ["Si–F 1.58 Å, order 1.16"], "charges_e": ["Si +0.61"], "dipole_D": 1.33, "symmetry_number": 3}, "HCl": {"spin": "singlet", "reacting_bonds": ["H–Cl 1.28 Å, order 0.99"], "dipole_D": 1.26, "symmetry_number": 1}}, "reaction_enthalpy_at_298_K_kJ_mol": {"ωB97M-V": -56.4, "PW6B95-D3(BJ)": -55.7, "PBE0-D3(BJ)": -50.1, "r²SCAN-D4": -57.8, "CCSD(T)": -60.2, "range": "10.1 kJ/mol, 18% of their mean size", "signs": "agree"}, "of_which_zero_point_kJ_mol": -3.3, "reaction_entropy_at_298_K_J_mol_K": -8.0, "ωB97M-V_reaction_free_energy_at_1_bar_kJ_mol": {"100 °C": -53.4, "200 °C": -52.5, "300 °C": -51.5, "400 °C": -50.5}, "paths": [{"whole_spin": "singlet", "tries": 192, "path": "The lowest found. A lower one may exist.", "stages": [{"saddle_between": "the reactants' complex and the products' complex, by descents in DFT", "imaginary_mode_cm-1": "348i", "enthalpy_over_the_free_reactants_at_298_K_kJ_mol": {"ωB97M-V": 94.3, "PW6B95-D3(BJ)": 94.7, "PBE0-D3(BJ)": 91.7, "r²SCAN-D4": 81.9, "CCSD(T)": 107.1, "range": "25.2 kJ/mol, 27% of their mean size", "signs": "agree"}, "of_which_zero_point_kJ_mol": 1.7, "entropy_at_298_K_J_mol_K": -141.5, "parting": ["Si–Cl 2.33 Å, order 0.74", "H–F 1.05 Å, order 0.60"], "forming": ["Si–F 1.88 Å, order 0.59", "H–Cl 1.68 Å, order 0.36"], "charge_on_the_first_reactants_atoms_e": -0.1, "structure_Å": "F 0.00 0.00 0.00; Si 0.27 -0.81 -1.33; H 1.65 -1.24 -1.56; F 0.13 0.25 -2.51; Cl -0.14 -2.91 -0.40; F -1.49 -1.29 -1.79; H -1.40 -2.18 -1.23"}]}], "rates": {"°C": [100, 200, 300, 400], "log10_rate_constant_cm3_per_molecule_and_s": {"ωB97M-V": [-27.0, -24.1, -22.2, -20.8], "PW6B95-D3(BJ)": [-27.1, -24.1, -22.2, -20.8], "PBE0-D3(BJ)": [-26.6, -23.8, -21.9, -20.6], "r²SCAN-D4": [-25.3, -22.7, -21.0, -19.8], "CCSD(T)": [-28.8, -25.5, -23.3, -21.8], "range": [3.5, 2.8, 2.3, 2.0]}, "ωB97M-V_log10_chance_per_collision": [-17.7, -14.9, -13.0, -11.7], "ωB97M-V_limited_at_300_°C_by": "a saddle", "ωB97M-V_tunnelling_factor_at_the_highest_saddle": [1.1, 1.0, 1.0, 1.0]}, "run_times": ["search over shapes, conformers and spins, with the learned potential OrbMol-v2, 4 runs (2 to 5 atoms): 10 to 14 s each on 4 vCPUs (AMD EPYC, Intel Xeon).", "ωB97X-D3(BJ) relaxations and vibrations, and single points in four functionals, in PySCF, 4 runs (2 to 5 atoms): 8 to 73 s each on 4 vCPUs (AMD EPYC).", "search for a reaction's path, with the learned potential OrbMol-v2, 2 runs (7 atoms): 138 to 249 s each on 16 vCPUs (AMD EPYC).", "ωB97X-D3(BJ) saddle search and vibrations, and single points in four functionals, in PySCF (7 atoms): 371 s on 8 vCPUs (AMD EPYC).", "CCSD(T) in a triple-zeta basis, and MP2 in that and a quadruple-zeta one, in PySCF (7 atoms): 225 s on 8 vCPUs (AMD EPYC).", "CCSD(T) in a triple-zeta basis, and MP2 in that and a quadruple-zeta one, in PySCF, 4 runs (2 to 5 atoms): 4 to 104 s each on 4 vCPUs (AMD EPYC)."]}